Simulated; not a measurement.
{"property": "energy of slip along a plane", "host": "AlN", "host_structure": "wurtzite", "slip": "slip by 1/3[1 -1 0 0] on (0 0 0 1), in the glide set", "condition": "10×10²⁰ free electrons per cm³", "series": ["The slip by 1/3[1 -1 0 0] on (0 0 0 1), in the glide set in wurtzite AlN, by free carriers"], "definition": "It's the generalised stacking-fault energy: the excess over the perfect crystal, for each unit of area, as the crystal above a plane slips on that below. Its highest value is the unstable fault energy, and isn't a dislocation's Peierls barrier. On the straight path the atoms and the cell relax only along the normal. No atom relaxes along the vector, and the plane keeps its smallest cell, so a lower route may exist. Where the plane has unlike gaps between its layers of atoms, the curve is for one of them, which the structure shows. The carriers have a uniform background of opposite charge in place of dopants, in the neutral crystal's lattice. The smearing weakens their binding, and a deep level can draw only on the carriers of this short cell.", "method": "r²SCAN, with plane waves and PAW, in a leaning periodic cell of 16 atoms with no vacuum, and one slip plane in its 20 Å. The learned potential PET-MAD mapped 77 shifts, up to 0.6 Å to either side of the straight path, in the unstrained neutral crystal. It found no route over 4% lower, and r²SCAN's top fell by under 2% when it was shaken and freed sideways. The plane waves faded out smoothly about a cutoff of 510 eV, with Gaussian smearing of 0.1 eV, and energies are taken to zero width. It was relaxed on 12×12×1 k-points, and its energy is on 26×26×2. The DFT code's search for lower electronic states ran on each final structure, and included magnetic ones. HSE06, PBEsol and LDA repeated the highest points and the end as single points on r²SCAN's structures, at 480, 480 and 480 eV. The structures were scaled by 1.002 for PBEsol and 0.994 for LDA, which brings the pure host to that functional's own volume. HSE06 took the coarser mesh, and its energies add r²SCAN's change from that to the finer one. There is no spin–orbit coupling, and no vibration or temperature. Neighbours are listed out to 2.30 Å, or to 1.22 times the nearest one's distance if that is more.", "known_errors": "The energy of slip hasn't been checked against measurements. Cells half as long again moved six curves' tops by 0.3% on average. A search on a wider grid, with about four times the points, found no lower unbroken path for any of 20 curves drawn at random. The effect of strain or of carriers hasn't been checked against measurements.", "geometry_r2SCAN": {"vector_in_the_printed_cells_ang": [0.0, 1.794, 0.0], "its_length_ang": 1.794, "gap_between_the_atomic_planes_ang": 0.59}, "straight_path": {"highest_energy_mJ_per_m2": {"r2SCAN": 2272, "HSE06": 2274, "PBEsol": 2164, "LDA": 2261}, "its_share_of_the_vector": 0.5, "steepest_slope_r2SCAN_GPa": 40.67, "at_the_highest_point_r2SCAN": {"on_the_coarser_mesh_mJ_per_m2": 2273, "nearest_inequivalent_atoms": [{"element": "N", "height_ang": -2.89, "neighbours_ang": "1 Al at 1.872, 3 Al at 1.901", "bader_charge_e": -2.5}, {"element": "Al", "height_ang": -2.26, "neighbours_ang": "1 N at 1.856, 3 N at 1.901", "bader_charge_e": 2.5}, {"element": "N", "height_ang": -0.4, "neighbours_ang": "2 Al at 1.752, 1 Al at 1.856", "bader_charge_e": -2.49}, {"element": "Al", "height_ang": 0.4, "neighbours_ang": "2 N at 1.752, 1 N at 1.889", "bader_charge_e": 2.45}, {"element": "N", "height_ang": 2.29, "neighbours_ang": "4 Al at 1.888", "bader_charge_e": -2.56}, {"element": "Al", "height_ang": 2.88, "neighbours_ang": "3 N at 1.888, 1 N at 1.902", "bader_charge_e": 2.49}], "cell_ang": [[3.107, 0.0, 0.0], [1.554, 2.691, 0.0], [0.0, 0.897, 20.106]], "atoms_ang": ["Al 1.554 0.897 0.293", "N 1.554 0.897 2.177", "Al 3.107 1.794 2.788", "N 3.107 1.794 4.666", "Al 1.554 0.897 5.289", "N 1.554 0.897 7.161", "Al 3.107 1.794 7.790", "N 3.107 1.794 9.646", "Al 1.554 1.794 10.456", "N 1.554 1.794 12.345", "Al 3.107 2.691 12.934", "N 3.107 2.691 14.837", "Al 1.554 1.794 15.421", "N 1.554 1.794 17.319", "Al 3.107 2.691 17.908", "N 3.107 2.691 19.800"]}}, "perfect_crystal_r2SCAN": {"space_group": "P6_3mc (186)", "unstrained_cell_to_which_the_indices_refer": {"a_ang": 3.107, "b_ang": 3.107, "c_ang": 4.979, "alpha": 90.0, "beta": 90.0, "gamma": 120.0}, "bulk_modulus_at_fixed_shape_and_sites_GPa": 211, "unstrained_gap_eV": 4.91, "atoms": [{"element": "Al", "neighbours_ang": "3 N at 1.888, 1 N at 1.899", "bader_charge_e": 2.5}, {"element": "N", "neighbours_ang": "3 Al at 1.888, 1 Al at 1.899", "bader_charge_e": -2.52}]}, "run_times": ["r²SCAN relaxation of the perfect crystal, in the DFT code (4 atoms): 10 s on 8 vCPUs (AMD EPYC).", "a search of paths of slip on the learned potential PET-MAD (12 atoms): 21 s on 16 vCPUs (AMD EPYC).", "r²SCAN single points of the perfect crystal, in the DFT code (16 atoms): 79 s on 8 vCPUs (Intel Xeon).", "r²SCAN relaxations and single points along a slip, in the DFT code, 2 runs (16 atoms): 153 to 731 s each on 16 vCPUs (AMD EPYC).", "HSE06 single points on r²SCAN's structures, in the DFT code (16 atoms): 202 s on 16 vCPUs (AMD EPYC).", "PBEsol search for the perfect crystal's volume, in the DFT code (4 atoms): 4 s on 8 vCPUs (AMD EPYC).", "PBEsol single points on r²SCAN's structures, in the DFT code (16 atoms): 126 s on 16 vCPUs (AMD EPYC).", "LDA search for the perfect crystal's volume, in the DFT code (4 atoms): 4 s on 8 vCPUs (AMD EPYC).", "LDA single points on r²SCAN's structures, in the DFT code (16 atoms): 167 s on 16 vCPUs (Intel Xeon)."]}